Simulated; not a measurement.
{"material": "Pmn2₁ AgCd₂GaS₄(100) on F-43m AlAs(110)", "family": "junctions of semiconductors and insulators", "design": {"substrate": "AlAs", "film": "AgCd2GaS4", "fit": 1}, "method": "One abrupt interface between two stoichiometric slabs in vacuum, at 0 K, with the film strained to the substrate. Indices are on the axes of each space group's standard setting. Each crystal was relaxed beforehand in r²SCAN+rVV10 in VASP. The learned potential PET-MAD ranked its faces and endings, and with D3 chose the arrangement, and but for magnetic metals and some other magnets set the film's thinning and inner displacements and each slab's far face, which DFT holds as they are. r²SCAN+rVV10 in our DFT code (PAW, 480 eV, dipole correction) relaxed up to 6 Å on each side of the interface, and the same atoms of each slab alone, for up to three pairs of endings. The values are those of the pair with the highest work of separation less the cost of its two cuts, which is the potential's less what the bare slabs gain in DFT. Band edges are those of the unstrained bulk crystals in HSE06, plus any spin–orbit shift from r²SCAN in VASP, lined up by the atoms' potentials in each slab's middle, and followed to the interface along any field there.", "check_against_measurements": {"summary": "The valence offsets were compared with published measurements on 103 pairs, whatever face was measured, and the conduction offsets on 40, many of them derived from measured gaps. They were 0.91 and 0.93 eV off (root mean square). Half of the valence offsets were within 0.38 eV, but 19 missed by over 1 eV, and the worst by 3.9 eV. Sorted afterwards, those with a face that is said to be made neutral by a partly filled plane, or with a warning of a field, did no better than predicting no change, and those with a gap of over 6 eV were about 1.2 eV off. The work and the dipole are unchecked. About a fifth of the library was added after this comparison: most of its magnets, ordered alloys and semimetals, every crystal of over 24 atoms, and those with Pr, Nd or a noble gas.", "properties": {"valence offset": {"bar": "missed, with a mean error in a change of 0.92 eV, against a bar of 0.35 and 1.76 for predicting no change", "least_change_taken_as_resolved": "0.95 eV"}, "conduction offset": {"bar": "missed, with a mean error in a change of 0.70 eV, against a bar of 0.35 and 1.42 for predicting no change", "least_change_taken_as_resolved": "0.95 eV"}}}, "known_limit": "Our DFT code often warns that a k-mesh, which is shifted off Γ, lacks the crystal's symmetry. For 107 bulk crystals with that warning, the HSE06 gaps were within 0.1 eV of VASP's. Its effect on the slabs is untested.", "warnings": ["Nothing tests how far the two crystals would react in time, or whether this interface could be grown. Other faces, endings or oxygen contents can give very different values."], "caution": "Some of these results are doubtful; see the notes after them.", "substrate": {"formula": "AlAs", "space_group": "F-43m", "lattice_lengths_A": [5.667, 5.667, 5.667], "face": "(110)", "cells_in_the_ending": 1, "outer_planes_before_relaxing": "AlAs, AlAs at 2.0 Å", "on_the_relaxed_bare_face": "each element's outermost atom lies at a depth of 0.0 Å for As and 0.7 Å for Al", "hse06_gap_eV": 1.98, "r2scan_rvv10_gap_without_spin_orbit_coupling_eV": 1.76, "spin_orbit_coupling_included": true, "bare_ionisation_energy_eV": 5.74, "bare_electron_affinity_eV": 3.76}, "film": {"formula": "AgCd2GaS4", "space_group": "Pmn2_1", "lattice_lengths_A": [8.135, 6.902, 6.609], "face": "(100)", "cells_in_the_ending": 1, "outer_planes_before_relaxing": "Cd₂S₂, AgGaS₂ at 2.2 Å", "on_the_relaxed_bare_face": "each element's outermost atom lies at a depth of 0.0 Å for S, 0.9 Å for Cd, 2.4 Å for Ag and 2.5 Å for Ga", "note": "The lattice lengths are the unstrained crystal's, and the bare levels the strained film's.", "hse06_gap_eV": 2.23, "r2scan_rvv10_gap_without_spin_orbit_coupling_eV": 1.56, "spin_orbit_coupling_included": true, "bare_ionisation_energy_eV": 6.54, "bare_electron_affinity_eV": 4.32}, "fit": "3 cells of AgCd₂GaS₄(100) on 6 of AlAs(110), with [010] along [1-1-2], in 136.3 Å² and 252 atoms; the film is strained by +0.6% and −1.0% in the plane and +0.4% along its normal", "values": {"valence_offset_eV": -0.65, "conduction_offset_eV": -0.41, "work_of_separation_J_per_m2": 0.78, "shortest_distance_across_A": 2.27, "interface_dipole_eV": 0.15, "alignment": "staggered (type II), with the lower conduction edge in AgCd₂GaS₄ and the higher valence edge in AlAs"}, "standard_errors": {"work_of_separation_J_per_m2": 0.01, "valence_offset_eV": 0.03, "conduction_offset_eV": 0.03}, "definitions": {"valence_offset_eV": "The film's valence edge less the substrate's.", "conduction_offset_eV": "The film's conduction edge less the substrate's.", "work_of_separation_J_per_m2": "The energy to part the interface into two relaxed slabs, with the film still strained.", "shortest_distance_across_A": "The shortest distance between an atom of the substrate and one of the film.", "interface_dipole_eV": "How far joining raises the film's levels against the substrate's, from where a common vacuum level puts them.", "standard_errors": "Rough allowances for tied endings, a field in a slab, charge in r²SCAN's bands or a semimetal's gap on the k-mesh. They aren't statistical, and leave out the method's own error."}, "search": ["the learned potential PET-MAD, with D3's dispersion, relaxed 64 placings of 2 pairs of endings, and has a work of separation of 0.79 J/m² for this one", "AlAs ends, before relaxing and in one cell of its face, in AlAs, AlAs at 2.0 Å", "AgCd₂GaS₄ ends, before relaxing and in one cell of its face, in Cd₂S₂, AgGaS₂ at 2.2 Å"], "other_endings": ["in the same DFT with AgCd₂GaS₄ ending in AgGaS₂, Cd₂S₂ at 2.0 Å, which ranks 0.01 J/m² behind: valence offset −0.72 eV, conduction offset −0.47 eV, dipole +0.15 eV and work of separation 0.77 J/m², with a bare ionisation energy of 6.61 eV for AgCd₂GaS₄ and S–Al nearest across (its joined cell's furthest atom, of S, moved 1.26 Å; less sure, for a rearranged joined cell)", "another pair of endings ties with the first, in this ranking or in the potential's alone, so its values could have come first"], "bonding": "shortest distance across 2.27 Å (S–Al, the film's atom first); contacts within 1.17 times their covalent radii and 0.7 Å of both atoms' shortest: S–Al 2.9 per nm² at 2.27–2.37 Å, S–As 0.7 per nm² at 2.28 Å, Cd–Al 1.5 per nm² at 2.49–3.09 Å, Cd–As 3.7 per nm² at 2.53–2.96 Å", "structure": {"cell_A": [[4.007, 5.667, 0.0], [-16.029, 11.334, 0.0], [0.0, 0.0, 56.0]], "symbols": "Al As Al As Al As Al As Al As Al As Al As Al As Al As Al As Al As Al As Al As Al As Al As Al As Al As Al As Al As Al As Al As Al As Al As Al As Al As Al As Al As Al As Al As Al As Al As Al As Al As Al As Al As Al As Al As Al As Al As Al As Al As Al As Al As Al As Al As Al As Al As Al As Al As Al As Al As Al As Al As Al As Ag Ga S S S Cd Cd S Ag Ga S S S Cd Cd S Ag Ga S S S Cd Cd S Ag Ga S S S Cd Cd S Ag Ga S S S Cd Cd S Ag Ga S S S Cd Cd S Ag Ga S S S Cd Cd S Ag Ga S S S Cd Cd S Ag Ga S S S Cd Cd S Ag Ga S S S Cd Cd S Ag Ga S S S Cd Cd S Ag Ga S S S Cd Cd S Ag Ga S S S Cd Cd S Ag Ga S S S Cd Cd S Ag Ga S S S Cd Cd S Ag Ga S S S Cd Cd S Ag Ga S S S Cd Cd S Ag Ga S S S Cd Cd S", "substrate_atoms": 108, "positions_from_the_learned_potential_A": [[-12.03, 10.91, 8.15], [-10.02, 15.41, 7.47], [-10.02, 14.18, 9.59], [-12.02, 12.76, 9.7], [-12.02, 11.32, 11.71], [-10.02, 15.56, 11.67], [-10.02, 14.17, 13.69], [-12.02, 12.75, 13.69], [-12.02, 11.33, 15.69], [-14.03, 9.92, 15.69], [-10.02, 14.17, 17.7], [-12.02, 12.75, 17.7], [-12.04, 11.29, 19.63], [-10.03, 15.56, 19.73], [-9.99, 13.98, 21.63], [-12.06, 12.73, 21.58], [-11.98, 11.26, 23.49], [-14.06, 9.99, 23.44], [-4.01, 10.91, 8.15], [-6.01, 9.75, 7.47], [-6.01, 8.52, 9.59], [-8.02, 7.09, 9.7], [-4.01, 11.32, 11.71], [-6.01, 9.89, 11.67], [-6.01, 8.5, 13.69], [-8.01, 7.08, 13.69], [-8.01, 5.67, 15.69], [-6.01, 9.92, 15.69], [-6.01, 8.5, 17.7], [-8.01, 7.08, 17.7], [-4.0, 11.3, 19.69], [-6.03, 9.89, 19.7], [-6.05, 8.47, 21.7], [-8.03, 7.0, 21.72], [-4.1, 11.29, 23.78], [-6.07, 9.83, 23.72], [-8.02, 10.91, 8.15], [-10.02, 9.75, 7.47], [-10.02, 8.52, 9.59], [-8.02, 12.76, 9.7], [-8.01, 11.32, 11.71], [-10.02, 9.89, 11.67], [-10.02, 8.5, 13.69], [-8.01, 12.75, 13.69], [-8.01, 11.33, 15.69], [-10.02, 9.92, 15.69], [-10.02, 8.5, 17.7], [-8.01, 12.75, 17.7], [-8.07, 11.25, 19.7], [-10.08, 9.83, 19.69], [-10.13, 8.2, 21.54], [-8.12, 12.47, 21.83], [-8.29, 10.82, 23.81], [-10.3, 9.51, 23.49], [-4.01, 5.24, 8.15], [-2.01, 9.75, 7.47], [-2.0, 8.52, 9.59], [-4.01, 7.09, 9.7], [-4.01, 5.65, 11.71], [-2.0, 9.89, 11.67], [-2.0, 8.5, 13.69], [-4.01, 7.08, 13.69], [-4.01, 5.67, 15.69], [-6.01, 4.25, 15.69], [-2.0, 8.5, 17.7], [-4.01, 7.08, 17.7], [-4.0, 5.72, 19.73], [-5.98, 4.26, 19.68], [-1.99, 8.56, 21.7], [-3.99, 7.13, 21.76], [-3.94, 5.66, 23.76], [-6.01, 4.37, 23.64], [-12.03, 16.57, 8.15], [2.0, 4.08, 7.47], [2.0, 2.85, 9.59], [-0.0, 1.43, 9.7], [-12.02, 16.99, 11.71], [2.0, 4.22, 11.67], [2.0, 2.83, 13.69], [0.0, 1.42, 13.69], [0.0, 0.0, 15.69], [2.0, 4.25, 15.69], [2.0, 2.83, 17.7], [0.0, 1.42, 17.7], [0.02, 0.04, 19.69], [2.03, 4.31, 19.73], [-13.92, 14.3, 21.79], [0.04, 1.66, 21.59], [3.88, 5.49, 23.05], [2.09, 4.26, 23.96], [-0.0, 5.24, 8.15], [-2.01, 4.08, 7.47], [-2.0, 2.85, 9.59], [-0.0, 7.09, 9.7], [0.0, 5.65, 11.71], [-2.0, 4.22, 11.67], [-2.0, 2.83, 13.69], [-0.0, 7.08, 13.69], [-0.0, 5.67, 15.69], [-2.0, 4.25, 15.69], [-2.0, 2.83, 17.7], [0.0, 7.08, 17.7], [0.03, 5.75, 19.74], [-1.98, 4.34, 19.66], [-1.99, 3.05, 21.71], [0.09, 7.22, 21.73], [0.22, 5.86, 23.76], [-1.82, 4.47, 23.69], [-7.91, 10.86, 47.8], [-9.66, 13.91, 47.8], [-6.18, 9.18, 48.44], [-7.73, 13.23, 48.53], [-8.37, 6.15, 46.34], [-11.7, 11.49, 46.41], [-10.46, 7.63, 46.36], [-9.62, 10.03, 46.13], [-9.79, 14.18, 44.18], [-8.43, 10.44, 44.24], [-7.77, 12.63, 44.27], [-6.61, 9.08, 44.27], [-9.62, 10.03, 42.34], [-10.43, 7.63, 42.23], [-11.7, 11.48, 42.19], [-8.37, 6.15, 42.07], [-8.36, 10.54, 40.17], [-9.7, 14.34, 40.17], [-6.19, 9.21, 40.16], [-7.84, 13.04, 40.16], [-8.37, 6.15, 38.26], [-11.7, 11.48, 38.14], [-10.43, 7.63, 38.1], [-9.61, 10.03, 37.99], [-9.76, 14.26, 36.09], [-8.43, 10.44, 36.08], [-7.8, 12.63, 36.08], [-6.58, 9.13, 36.08], [-9.62, 10.03, 34.18], [-10.43, 7.63, 34.07], [-11.7, 11.48, 34.02], [-8.37, 6.15, 33.9], [-8.36, 10.54, 32.0], [-9.7, 14.34, 32.0], [-6.19, 9.21, 32.0], [-7.84, 13.04, 32.0], [-8.32, 6.23, 30.12], [-11.63, 11.45, 30.0], [-10.21, 7.92, 30.12], [-9.38, 10.33, 29.69], [-9.84, 13.91, 28.29], [-7.95, 10.97, 27.95], [-7.42, 13.21, 27.93], [-6.3, 9.42, 28.0], [-9.11, 10.92, 26.03], [-10.14, 8.37, 25.84], [-11.48, 12.62, 25.51], [-8.17, 6.66, 25.81], [-2.57, 7.08, 47.8], [-4.32, 10.13, 47.8], [-0.84, 5.4, 48.44], [-2.38, 9.45, 48.53], [-3.03, 2.38, 46.34], [-6.35, 7.71, 46.41], [-5.12, 3.85, 46.36], [-4.28, 6.25, 46.13], [-4.44, 10.4, 44.18], [-3.09, 6.67, 44.24], [-2.43, 8.86, 44.27], [-1.26, 5.3, 44.27], [-4.27, 6.25, 42.34], [-5.09, 3.85, 42.23], [-6.36, 7.7, 42.19], [-3.03, 2.38, 42.07], [-3.02, 6.77, 40.17], [-4.36, 10.56, 40.17], [-0.85, 5.43, 40.16], [-2.5, 9.26, 40.16], [-3.03, 2.38, 38.26], [-6.35, 7.7, 38.14], [-5.09, 3.85, 38.1], [-4.27, 6.25, 37.99], [-4.42, 10.48, 36.09], [-3.09, 6.67, 36.08], [-2.46, 8.85, 36.08], [-1.24, 5.35, 36.08], [-4.27, 6.25, 34.18], [-5.09, 3.85, 34.07], [-6.36, 7.7, 34.02], [-3.03, 2.38, 33.9], [-3.02, 6.77, 32.0], [-4.36, 10.56, 32.0], [-0.85, 5.43, 32.0], [-2.5, 9.26, 32.0], [-3.06, 2.26, 30.05], [-6.35, 7.8, 29.92], [-5.04, 3.82, 29.97], [-4.35, 6.24, 29.8], [-4.07, 10.71, 27.77], [-3.12, 6.57, 27.94], [-2.4, 8.76, 27.99], [-1.63, 4.87, 27.8], [-4.01, 6.83, 25.76], [-1.75, 8.44, 25.58], [-6.18, 8.25, 25.75], [0.41, 7.12, 25.64], [-13.25, 14.63, 47.8], [1.02, 6.35, 47.8], [-11.53, 12.96, 48.44], [2.96, 5.68, 48.53], [-13.71, 9.93, 46.34], [-1.01, 3.93, 46.41], [-15.81, 11.4, 46.36], [1.07, 2.47, 46.13], [0.9, 6.62, 44.18], [-13.77, 14.22, 44.24], [2.91, 5.08, 44.27], [-11.95, 12.86, 44.27], [1.07, 2.47, 42.34], [-15.78, 11.4, 42.23], [-1.01, 3.93, 42.19], [-13.71, 9.93, 42.07], [-13.71, 14.32, 40.17], [0.98, 6.79, 40.17], [-11.53, 12.99, 40.16], [2.85, 5.48, 40.16], [-13.71, 9.93, 38.26], [-1.01, 3.92, 38.14], [-15.78, 11.41, 38.1], [1.07, 2.47, 37.99], [0.92, 6.71, 36.09], [-13.78, 14.22, 36.08], [2.88, 5.08, 36.08], [-11.92, 12.9, 36.08], [1.07, 2.47, 34.18], [-15.78, 11.4, 34.07], [-1.01, 3.93, 34.02], [-13.71, 9.93, 33.9], [-13.71, 14.32, 32.0], [0.98, 6.79, 32.0], [-11.53, 12.99, 32.0], [2.85, 5.48, 32.0], [-13.7, 9.96, 30.13], [-1.03, 3.86, 30.03], [-11.93, 16.83, 29.84], [0.91, 2.23, 30.0], [0.46, 6.33, 28.15], [-14.12, 13.88, 28.01], [2.47, 4.77, 28.06], [-12.09, 12.82, 27.95], [0.62, 1.87, 26.21], [-12.14, 16.42, 26.07], [-1.58, 3.1, 25.86], [-10.16, 14.91, 25.59]], "relaxed_positions_A": [[-12.03, 10.91, 8.15], [-10.02, 15.41, 7.47], [-10.02, 14.18, 9.59], [-12.02, 12.76, 9.7], [-12.02, 11.32, 11.71], [-10.02, 15.56, 11.67], [-10.02, 14.17, 13.69], [-12.02, 12.75, 13.69], [-12.02, 11.33, 15.69], [-14.03, 9.92, 15.69], [-10.02, 14.17, 17.7], [-12.02, 12.75, 17.7], [-12.05, 11.29, 19.63], [-10.04, 15.56, 19.73], [-10.01, 13.98, 21.64], [-12.07, 12.72, 21.57], [-11.98, 11.29, 23.53], [-14.05, 10.01, 23.44], [-4.01, 10.91, 8.15], [-6.01, 9.75, 7.47], [-6.01, 8.52, 9.59], [-8.02, 7.09, 9.7], [-4.01, 11.32, 11.71], [-6.01, 9.89, 11.67], [-6.01, 8.5, 13.69], [-8.01, 7.08, 13.69], [-8.01, 5.67, 15.69], [-6.01, 9.92, 15.69], [-6.01, 8.5, 17.7], [-8.01, 7.08, 17.7], [-4.0, 11.3, 19.7], [-6.03, 9.89, 19.7], [-6.05, 8.48, 21.71], [-8.03, 7.0, 21.73], [-4.1, 11.3, 23.8], [-6.07, 9.84, 23.73], [-8.02, 10.91, 8.15], [-10.02, 9.75, 7.47], [-10.02, 8.52, 9.59], [-8.02, 12.76, 9.7], [-8.01, 11.32, 11.71], [-10.02, 9.89, 11.67], [-10.02, 8.5, 13.69], [-8.01, 12.75, 13.69], [-8.01, 11.33, 15.69], [-10.02, 9.92, 15.69], [-10.02, 8.5, 17.7], [-8.01, 12.75, 17.7], [-8.08, 11.25, 19.7], [-10.08, 9.83, 19.69], [-10.14, 8.21, 21.54], [-8.12, 12.46, 21.84], [-8.29, 10.82, 23.83], [-10.31, 9.52, 23.48], [-4.01, 5.24, 8.15], [-2.01, 9.75, 7.47], [-2.0, 8.52, 9.59], [-4.01, 7.09, 9.7], [-4.01, 5.65, 11.71], [-2.0, 9.89, 11.67], [-2.0, 8.5, 13.69], [-4.01, 7.08, 13.69], [-4.01, 5.67, 15.69], [-6.01, 4.25, 15.69], [-2.0, 8.5, 17.7], [-4.01, 7.08, 17.7], [-4.0, 5.72, 19.74], [-5.98, 4.25, 19.68], [-1.99, 8.56, 21.71], [-3.99, 7.13, 21.77], [-3.94, 5.66, 23.77], [-6.01, 4.38, 23.64], [-12.03, 16.57, 8.15], [2.0, 4.08, 7.47], [2.0, 2.85, 9.59], [-0.0, 1.43, 9.7], [-12.02, 16.99, 11.71], [2.0, 4.22, 11.67], [2.0, 2.83, 13.69], [0.0, 1.42, 13.69], [0.0, 0.0, 15.69], [2.0, 4.25, 15.69], [2.0, 2.83, 17.7], [0.0, 1.42, 17.7], [0.02, 0.04, 19.69], [2.02, 4.3, 19.73], [-13.91, 14.29, 21.8], [0.03, 1.66, 21.59], [3.89, 5.51, 23.08], [2.1, 4.24, 23.97], [-0.0, 5.24, 8.15], [-2.01, 4.08, 7.47], [-2.0, 2.85, 9.59], [-0.0, 7.09, 9.7], [0.0, 5.65, 11.71], [-2.0, 4.22, 11.67], [-2.0, 2.83, 13.69], [0.0, 7.08, 13.69], [0.0, 5.67, 15.69], [-2.0, 4.25, 15.69], [-2.0, 2.83, 17.7], [0.0, 7.08, 17.7], [0.03, 5.75, 19.75], [-1.98, 4.34, 19.66], [-2.0, 3.04, 21.72], [0.07, 7.21, 21.74], [0.23, 5.84, 23.77], [-1.82, 4.46, 23.7], [-7.91, 10.85, 47.82], [-9.67, 13.9, 47.82], [-6.18, 9.17, 48.46], [-7.73, 13.22, 48.55], [-8.37, 6.15, 46.36], [-11.7, 11.48, 46.43], [-10.46, 7.62, 46.38], [-9.62, 10.02, 46.15], [-9.79, 14.17, 44.2], [-8.43, 10.44, 44.26], [-7.77, 12.63, 44.29], [-6.61, 9.07, 44.29], [-9.62, 10.02, 42.36], [-10.43, 7.62, 42.25], [-11.7, 11.47, 42.21], [-8.37, 6.15, 42.09], [-8.37, 10.54, 40.19], [-9.7, 14.33, 40.19], [-6.19, 9.2, 40.18], [-7.84, 13.03, 40.18], [-8.37, 6.15, 38.28], [-11.7, 11.47, 38.16], [-10.44, 7.62, 38.12], [-9.61, 10.02, 38.01], [-9.76, 14.25, 36.11], [-8.43, 10.44, 36.1], [-7.81, 12.62, 36.1], [-6.58, 9.12, 36.1], [-9.62, 10.02, 34.2], [-10.43, 7.62, 34.09], [-11.7, 11.47, 34.04], [-8.37, 6.15, 33.92], [-8.37, 10.54, 32.02], [-9.7, 14.33, 32.02], [-6.19, 9.2, 32.02], [-7.84, 13.03, 32.02], [-8.33, 6.21, 30.15], [-11.63, 11.44, 30.01], [-10.2, 7.92, 30.14], [-9.38, 10.33, 29.7], [-9.81, 13.94, 28.27], [-7.95, 10.97, 27.96], [-7.41, 13.21, 27.95], [-6.3, 9.42, 28.01], [-9.11, 10.92, 26.05], [-10.15, 8.39, 25.84], [-11.47, 12.62, 25.58], [-8.18, 6.67, 25.82], [-2.57, 7.07, 47.82], [-4.32, 10.12, 47.82], [-0.84, 5.39, 48.46], [-2.38, 9.45, 48.55], [-3.03, 2.37, 46.36], [-6.36, 7.7, 46.43], [-5.12, 3.84, 46.38], [-4.28, 6.24, 46.15], [-4.44, 10.39, 44.2], [-3.09, 6.66, 44.26], [-2.43, 8.85, 44.29], [-1.27, 5.3, 44.29], [-4.27, 6.24, 42.36], [-5.09, 3.84, 42.25], [-6.36, 7.7, 42.21], [-3.03, 2.37, 42.09], [-3.02, 6.76, 40.19], [-4.36, 10.56, 40.19], [-0.85, 5.42, 40.18], [-2.5, 9.25, 40.18], [-3.03, 2.37, 38.28], [-6.35, 7.69, 38.16], [-5.09, 3.84, 38.12], [-4.27, 6.24, 38.01], [-4.42, 10.48, 36.11], [-3.09, 6.66, 36.1], [-2.46, 8.85, 36.1], [-1.24, 5.34, 36.1], [-4.27, 6.24, 34.2], [-5.09, 3.84, 34.09], [-6.36, 7.7, 34.04], [-3.03, 2.37, 33.92], [-3.02, 6.76, 32.02], [-4.36, 10.56, 32.02], [-0.85, 5.42, 32.02], [-2.5, 9.25, 32.02], [-3.07, 2.26, 30.08], [-6.35, 7.79, 29.93], [-5.05, 3.82, 29.98], [-4.35, 6.24, 29.82], [-4.08, 10.72, 27.77], [-3.11, 6.57, 27.96], [-2.41, 8.76, 28.01], [-1.63, 4.88, 27.81], [-4.0, 6.83, 25.77], [-1.76, 8.44, 25.58], [-6.17, 8.25, 25.75], [0.4, 7.12, 25.64], [-13.26, 14.63, 47.82], [1.02, 6.34, 47.82], [-11.53, 12.95, 48.46], [2.96, 5.67, 48.55], [-13.71, 9.92, 46.36], [-1.01, 3.92, 46.43], [-15.81, 11.4, 46.38], [1.06, 2.46, 46.15], [0.9, 6.61, 44.2], [-13.77, 14.21, 44.26], [2.91, 5.07, 44.29], [-11.95, 12.85, 44.29], [1.07, 2.46, 42.36], [-15.78, 11.4, 42.25], [-1.01, 3.92, 42.21], [-13.71, 9.92, 42.09], [-13.71, 14.31, 40.19], [0.98, 6.78, 40.19], [-11.54, 12.98, 40.18], [2.85, 5.48, 40.18], [-13.71, 9.92, 38.28], [-1.01, 3.91, 38.16], [-15.78, 11.4, 38.12], [1.07, 2.46, 38.01], [0.92, 6.7, 36.11], [-13.78, 14.21, 36.1], [2.88, 5.07, 36.1], [-11.92, 12.9, 36.1], [1.07, 2.46, 34.2], [-15.78, 11.4, 34.09], [-1.01, 3.92, 34.04], [-13.71, 9.92, 33.92], [-13.71, 14.31, 32.02], [0.98, 6.78, 32.02], [-11.54, 12.98, 32.02], [2.85, 5.48, 32.02], [-13.7, 9.96, 30.16], [-1.04, 3.85, 30.04], [-11.93, 16.83, 29.85], [0.9, 2.23, 30.01], [0.46, 6.37, 28.14], [-14.11, 13.88, 28.02], [2.45, 4.78, 28.08], [-12.07, 12.86, 28.01], [0.64, 1.87, 26.23], [-12.09, 16.4, 26.14], [-1.57, 3.09, 25.88], [-10.13, 14.91, 25.59]], "largest_force_eV_per_A": 0.038}, "notes_on_the_results": {"warnings": ["The joined cell has rearranged, moving an atom of Cd in AgCd₂GaS₄ by 1.3 Å, and another search could end elsewhere."]}, "run_times": ["structure search with the learned potential PET-MAD and D3 (252 atoms): 546 s on 16 vCPUs (Intel Xeon).", "r²SCAN+rVV10 potentials and edges of a bulk crystal in our DFT code, 2 runs (2 to 16 atoms): 4 to 10 s each on 16 vCPUs (AMD EPYC).", "HSE06 band edges of a bulk crystal in our DFT code, 2 runs (2 to 16 atoms): 6 to 14 s each on 16 vCPUs (AMD EPYC).", "r²SCAN+rVV10 relaxation of a slab in our DFT code, 5 runs (108 to 252 atoms): 38 to 693 s each on 16 vCPUs (AMD EPYC).", "r²SCAN+rVV10 single point of a slab in our DFT code, 2 runs (252 atoms): 387 to 493 s each on 60 vCPUs (Intel Xeon).", "r²SCAN+rVV10 single point of a slab in our DFT code, 3 runs (108 to 144 atoms): 144 to 449 s each on 16 vCPUs (AMD EPYC, Intel Xeon)."]}